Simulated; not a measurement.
{"series": "The 180° wall on (010), with the tetragonal pattern reversed and the polar layers in register, which is locally Pbca, moving so that the threefold oxygens pass through the cations' plane, into the next tetrahedron along c, in Hf₀.₅Zr₀.₅O₂ (ordered, in planes that alternate along c), on its own relaxed lattice, with a defect at (0, 0, 0) and (0.25, −0.25, −0.25) of the non-polar parent's cell, in a supercell of 168 sites", "what_changes": "the defect", "about": "These values are gathered from the members' own records, and the series may have further members that aren't given here. A pair of members is compared in the methods that have both. The methods disagree on it if two put it in opposite orders, each by more than any stated margin, and it's otherwise too close to tell if one is within that margin. Signs are counted likewise. A percentage is null where the mean size is within the margin. Agreement between methods doesn't show that they're right.", "quantities": [{"quantity": "the defect's binding energy to the wall, in eV", "methods_and_checks": ["Plane-wave PAW DFT at 0 K in the DFT code. The structures are r²SCAN+rVV10's, and the other methods are single points on those, scaled to their own lattices. No measured binding energy was found. In cells of 1.5 to 2.25 times the area, those of 54 cases in wurtzites changed on average by 7% of their mean size (one more took another form), three in PbTiO₃ by 27% and nine in HfO₂ by 23%."], "members": [{"member": "Al in place of Hf paired with a vacancy of O, with a charge of +1", "r²SCAN+rVV10": -0.004, "r²SCAN": -0.004, "PBEsol": -0.004, "LDA": -0.005, "HSE06": -0.004}, {"member": "Gd in place of Hf paired with a vacancy of O, with a charge of +1", "note": "Deep in B the defect shifted 1 of the rows beside it by over a third of a reversal. In 2 of the 6 relaxed structures, which are marked below, a host atom lies over 1 Å from its place in the clean cell, so the defect has changed its form there. Any value that rests on them includes that change, which in so narrow a cell can take in a whole layer of oxygen. Such a layer can be half reversed, so the wall's stated distances are then only nominal, a lower form at one place may have been refused as another's, and one step's barrier isn't like for like with other defects'. Deep in B the search also found a form that is 0.23 eV lower in r²SCAN+rVV10. It isn't counted, since an atom had hopped or too much of the host had moved, so the form that is counted is only metastable.", "r²SCAN+rVV10": -0.057, "r²SCAN": -0.06, "PBEsol": -0.054, "LDA": -0.052, "HSE06": -0.062}, {"member": "Si in place of Hf paired with a vacancy of O, neutral", "note": "Deep in A the defect shifted 1 of the rows beside it by over a third of a reversal. Deep in B the defect shifted 1 of the rows beside it by over a third of a reversal. ", "r²SCAN+rVV10": -0.075, "r²SCAN": -0.073, "PBEsol": -0.022, "LDA": -0.022, "HSE06": -0.068}, {"member": "Ta in place of Hf paired with N in place of O, neutral", "r²SCAN+rVV10": -0.004, "r²SCAN": -0.004, "PBEsol": -0.004, "LDA": -0.004, "HSE06": -0.004}, {"member": "Y in place of Hf paired with a vacancy of O, with a charge of +1", "note": "Deep in B the defect shifted 1 of the rows beside it by over a third of a reversal. In 1 of the 9 states, which are marked below, the vacancy's layer has mostly reversed by the other route, which amounts to a hop with the wall a step from where it's said to be. Their energies include that hop, so no binding, barrier or difference between the domains is given that would rest on them. In 3 of the 6 relaxed structures, which are marked below, a host atom lies over 1 Å from its place in the clean cell, so the defect has changed its form there. Any value that rests on them includes that change, which in so narrow a cell can take in a whole layer of oxygen. Such a layer can be half reversed, so the wall's stated distances are then only nominal, a lower form at one place may have been refused as another's, and one step's barrier isn't like for like with other defects'. Deep in B the search also found a form that is 0.23 eV lower in r²SCAN+rVV10. It isn't counted, since an atom had hopped or too much of the host had moved, so the form that is counted is only metastable. ", "r²SCAN+rVV10": -0.055, "r²SCAN": -0.057, "PBEsol": -0.052, "LDA": -0.051, "HSE06": -0.059}], "agreement": {"margin": 0.02, "all methods": {"on_each_member's_sign": {"agree": 3, "disagree": 0, "too_close_to_tell": 2}, "on_each_pair's_order": {"agree": 4, "disagree": 0, "too_close_to_tell": 6}}, "r²SCAN against r²SCAN+rVV10": {"on_each_member's_sign": {"agree": 3, "disagree": 0, "too_close_to_tell": 2}, "on_each_pair's_order": {"agree": 6, "disagree": 0, "too_close_to_tell": 4}, "mean_difference": -0.0006, "mean_absolute_difference_as_percent_of_the_mean_size": 3.6, "mean_absolute_difference_in_changes_between_members_as_percent_of_their_mean_size": 6.2}, "PBEsol against r²SCAN+rVV10": {"on_each_member's_sign": {"agree": 3, "disagree": 0, "too_close_to_tell": 2}, "on_each_pair's_order": {"agree": 4, "disagree": 0, "too_close_to_tell": 6}, "mean_difference": 0.0118, "mean_absolute_difference_as_percent_of_the_mean_size": 30.3, "mean_absolute_difference_in_changes_between_members_as_percent_of_their_mean_size": 55.9}, "LDA against r²SCAN+rVV10": {"on_each_member's_sign": {"agree": 3, "disagree": 0, "too_close_to_tell": 2}, "on_each_pair's_order": {"agree": 4, "disagree": 0, "too_close_to_tell": 6}, "mean_difference": 0.0122, "mean_absolute_difference_as_percent_of_the_mean_size": 32.3, "mean_absolute_difference_in_changes_between_members_as_percent_of_their_mean_size": 57.9}, "HSE06 against r²SCAN+rVV10": {"on_each_member's_sign": {"agree": 3, "disagree": 0, "too_close_to_tell": 2}, "on_each_pair's_order": {"agree": 6, "disagree": 0, "too_close_to_tell": 4}, "mean_difference": -0.0004, "mean_absolute_difference_as_percent_of_the_mean_size": 8.2, "mean_absolute_difference_in_changes_between_members_as_percent_of_their_mean_size": 14.4}}}, {"quantity": "the highest climb to pass the defect, in the harder direction, less the clean wall's barrier, in eV", "methods_and_checks": ["Plane-wave PAW DFT at 0 K in the DFT code. The structures are r²SCAN+rVV10's, and the other methods are single points on those, scaled to their own lattices. These barriers are for a periodic cell, and none has been checked against a measurement. In AlN eight defects' effects on one changed by 100% of their mean size, on average, in a cell of twice the area."], "members": [{"member": "Al in place of Hf paired with a vacancy of O, with a charge of +1", "note": "Band 2 has a well on its way. Between its images the highest climbs, upwards and downwards, are 1.17 and 0.54 eV in r²SCAN+rVV10, while the other values count only its top and its ends. Switching carries one part of the defect along, and a wall that leaves it behind wasn't calculated.", "r²SCAN+rVV10": 0.925, "r²SCAN": 0.888, "PBEsol": 0.87, "LDA": 0.925, "HSE06": 0.911}, {"member": "Gd in place of Hf paired with a vacancy of O, with a charge of +1", "note": "Deep in B the defect shifted 1 of the rows beside it by over a third of a reversal. In 2 of the 6 relaxed structures, which are marked below, a host atom lies over 1 Å from its place in the clean cell, so the defect has changed its form there. Any value that rests on them includes that change, which in so narrow a cell can take in a whole layer of oxygen. Such a layer can be half reversed, so the wall's stated distances are then only nominal, a lower form at one place may have been refused as another's, and one step's barrier isn't like for like with other defects'. Deep in B the search also found a form that is 0.23 eV lower in r²SCAN+rVV10. It isn't counted, since an atom had hopped or too much of the host had moved, so the form that is counted is only metastable. Band 3 has a well on its way. Between its images the highest climbs, upwards and downwards, are 1.08 and 1.23 eV in r²SCAN+rVV10, while the other values count only its top and its ends. Switching carries one part of the defect along, and a wall that leaves it behind wasn't calculated.", "r²SCAN": 0.732, "PBEsol": 0.706, "LDA": 0.819, "HSE06": 0.764}, {"member": "Si in place of Hf paired with a vacancy of O, neutral", "note": "Deep in A the defect shifted 1 of the rows beside it by over a third of a reversal. Deep in B the defect shifted 1 of the rows beside it by over a third of a reversal. Band 2 has more humps than its images resolve, so a lower form or path may have been missed. Band 3 has more humps than its images resolve, so a lower form or path may have been missed. Switching carries one part of the defect along, and a wall that leaves it behind wasn't calculated.", "r²SCAN": 0.985, "PBEsol": 0.813, "LDA": 0.721, "HSE06": 0.986}, {"member": "Ta in place of Hf paired with N in place of O, neutral", "note": "Switching carries one part of the defect along, and a wall that leaves it behind wasn't calculated.", "r²SCAN+rVV10": 0.36, "r²SCAN": 0.373, "PBEsol": 0.333, "LDA": 0.33, "HSE06": 0.381}]}, {"quantity": "the barrier of the step through the defect, as the mean of its two directions, less the clean wall's, in eV", "methods_and_checks": ["Plane-wave PAW DFT at 0 K in the DFT code. The structures are r²SCAN+rVV10's, and the other methods are single points on those, scaled to their own lattices. These barriers are for a periodic cell, and none has been checked against a measurement. In AlN eight defects' effects on one changed by 100% of their mean size, on average, in a cell of twice the area."], "members": [{"member": "Gd in place of Hf paired with a vacancy of O, with a charge of +1", "note": "Deep in B the defect shifted 1 of the rows beside it by over a third of a reversal. In 2 of the 6 relaxed structures, which are marked below, a host atom lies over 1 Å from its place in the clean cell, so the defect has changed its form there. Any value that rests on them includes that change, which in so narrow a cell can take in a whole layer of oxygen. Such a layer can be half reversed, so the wall's stated distances are then only nominal, a lower form at one place may have been refused as another's, and one step's barrier isn't like for like with other defects'. Deep in B the search also found a form that is 0.23 eV lower in r²SCAN+rVV10. It isn't counted, since an atom had hopped or too much of the host had moved, so the form that is counted is only metastable. Band 3 has a well on its way. Between its images the highest climbs, upwards and downwards, are 1.08 and 1.23 eV in r²SCAN+rVV10, while the other values count only its top and its ends. Switching carries one part of the defect along, and a wall that leaves it behind wasn't calculated.", "r²SCAN": 0.379, "PBEsol": 0.342, "LDA": 0.333, "HSE06": 0.393}, {"member": "La in place of Hf paired with a vacancy of O, with a charge of +1", "note": "Deep in B the defect shifted 2 of the rows beside it by over a third of a reversal. In 2 of the 9 states, which are marked below, an atom has entered the vacancy's cage of counter-ions or gone over halfway to its site, or lies over 1.8 Å off the clean wall's path, or the vacancy's layer has mostly reversed by the other route, which amounts to a hop with the wall a step from where it's said to be. Their energies include that hop, so no binding, barrier or difference between the domains is given that would rest on them. In 3 of the 6 relaxed structures, which are marked below, a host atom lies over 1 Å from its place in the clean cell, so the defect has changed its form there. Any value that rests on them includes that change, which in so narrow a cell can take in a whole layer of oxygen. Such a layer can be half reversed, so the wall's stated distances are then only nominal, a lower form at one place may have been refused as another's, and one step's barrier isn't like for like with other defects'. Band 3 has more humps than its images resolve, so a lower form or path may have been missed. Band 3 passes a form that lies at least 44 meV below both its ends (5% of its height), which the values leave out. Band 3 has a well on its way. Between its images the highest climbs, upwards and downwards, are 0.97 and 0.94 eV in r²SCAN+rVV10, while the other values count only its top and its ends. Switching carries one part of the defect along, and a wall that leaves it behind wasn't calculated.", "r²SCAN": 0.623, "PBEsol": 0.614, "LDA": 0.692, "HSE06": 0.652}, {"member": "Si in place of Hf paired with a vacancy of O, neutral", "note": "Deep in A the defect shifted 1 of the rows beside it by over a third of a reversal. Deep in B the defect shifted 1 of the rows beside it by over a third of a reversal. Band 2 has more humps than its images resolve, so a lower form or path may have been missed. Band 3 has more humps than its images resolve, so a lower form or path may have been missed. Switching carries one part of the defect along, and a wall that leaves it behind wasn't calculated.", "r²SCAN": -0.154, "PBEsol": -0.132, "LDA": -0.2, "HSE06": -0.214}, {"member": "Ta in place of Hf paired with N in place of O, neutral", "note": "Switching carries one part of the defect along, and a wall that leaves it behind wasn't calculated.", "r²SCAN+rVV10": 0.169, "r²SCAN": 0.182, "PBEsol": 0.137, "LDA": 0.118, "HSE06": 0.182}, {"member": "Y in place of Hf paired with a vacancy of O, with a charge of +1", "note": "Deep in B the defect shifted 1 of the rows beside it by over a third of a reversal. In 1 of the 9 states, which are marked below, the vacancy's layer has mostly reversed by the other route, which amounts to a hop with the wall a step from where it's said to be. Their energies include that hop, so no binding, barrier or difference between the domains is given that would rest on them. In 3 of the 6 relaxed structures, which are marked below, a host atom lies over 1 Å from its place in the clean cell, so the defect has changed its form there. Any value that rests on them includes that change, which in so narrow a cell can take in a whole layer of oxygen. Such a layer can be half reversed, so the wall's stated distances are then only nominal, a lower form at one place may have been refused as another's, and one step's barrier isn't like for like with other defects'. Deep in B the search also found a form that is 0.23 eV lower in r²SCAN+rVV10. It isn't counted, since an atom had hopped or too much of the host had moved, so the form that is counted is only metastable. Band 3 has more humps than its images resolve, so a lower form or path may have been missed. Band 3 has a well on its way. Between its images the highest climbs, upwards and downwards, are 0.89 and 0.94 eV in r²SCAN+rVV10, while the other values count only its top and its ends. Switching carries one part of the defect along, and a wall that leaves it behind wasn't calculated.", "r²SCAN": 0.473, "PBEsol": 0.439, "LDA": 0.493, "HSE06": 0.503}]}]}